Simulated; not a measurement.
{"property": "nucleation of a metal on a surface: a small cluster, flat against heaped", "metal": "In", "atoms": 4, "substrate": "bare TiN(100)", "series": ["In clusters on bare TiN(100), by the number of atoms", "Clusters of 4 atoms on bare TiN(100), by the metal", "Clusters of 4 In atoms, by the substrate"], "slab": "The slab was cut from the bulk crystal, with 4 atomic layers. The lowest 2 are held at the bulk's places. Its cell has 104 atoms. ", "method": "Plane-wave PAW DFT, with a dipole correction, a 3×3 k-mesh and 0.15 eV of Gaussian smearing, from which the energies are extrapolated to none. r²SCAN+rVV10 (cutoff 510 eV) chose the structures. RPBE (510 eV) and PBEsol (510 eV) relaxed those again wherever they give a value, with no wider search. All are on r²SCAN+rVV10's lattice. In the DFT code each final energy had a search for lower electronic states with collinear spins, which doesn't try every magnetic order. There is no spin–orbit, zero-point or thermal term, and no vibrations were calculated. The free atom is in each method's lowest state, which needn't be the real atom's.", "search": "The learned potentials PET-MAD-S v1.6.0 and PET-OMat-S v1.0.0 (with D3) and a third one relaxed 466 random, grown and altered starts, and any that split or came within 4.3 Å of its periodic image was dropped. r²SCAN+rVV10 at 450 eV on a 2×2 k-mesh shifted off Γ began to relax 14 of their low structures, and went on with 5, of which 2 had the full settings. A potential also chose some of the relaxations' steps, but every structure here ends on DFT's own forces (at most 0.06 eV/Å, or 0.08 in the other relaxed methods).", "definitions": "A cluster is heaped if an atom sits on top of others, or stands over 1.2 Å above one and clearly further from the slab, so an upright one counts. Any other is called flat, and can be tilted, puckered or even three-dimensional. Either may be a saddle. One under which a bond of the slab has parted counts apart, as reacted. Reactions, alloying and defects weren't searched for. But for their difference, the energies are of the lower of flat and heaped, and a positive binding is a gain.", "known_errors": "This method missed our own marks against measurements. In r²SCAN+rVV10, dimers' binding on metals had a median error of 47% (0.09 eV; always guessing the measured median gives 34%), too strong in 6 of 14, with the right sign in 10 of 11 changes over 0.1 eV. Lone atoms' binding, nearly all on metals, had a median error of 26% (0.53 eV; always guessing the measured median gives 15%), too strong in 21 of 26, with the right sign in 48 of 62 changes over 0.1 eV. Whether the flat cluster of six is the lower gave the observed wetting in 50 of 59 pairs, and wrongly said 'wets' in 9 and 'does not wet' in 0, while guessing that metals alone are wetted gets 50. No nitride, silica or passivated face was among these. A search of twice the effort from another seed, on 25 random pairs of this sort, ended over 0.1 eV lower for 8 of 129 structures and as much higher for 1 (by at most 1.2 eV, or 11% of that one's binding against free atoms). It found 6 forms that the first hadn't, and missed 3. With a denser mesh (and a metal one layer thicker) or a wider sheet, the binding per atom of 12 clusters of four against free atoms moved by at most 0.09 eV (2%). Heaped less flat moved by at most 0.11 eV (10% of its mean size), but for one case whose new search missed the lowest heap, by 2.0 eV.", "doubts": ["Some of these results are doubtful; see the notes after them."], "energies_eV": {"binding per atom, against lone adatoms": {"r²SCAN+rVV10": 0.63, "RPBE": 0.56, "PBEsol": 0.65}, "binding of the last atom, against a lone adatom": {"r²SCAN+rVV10": 1.06, "RPBE": 0.95, "PBEsol": 1.11}, "binding per atom, against free atoms": {"r²SCAN+rVV10": 2.55, "RPBE": 1.69, "PBEsol": 2.52}, "binding against two clusters, of 2 and 2 atoms": {"r²SCAN+rVV10": 0.85, "RPBE": 0.83, "PBEsol": 0.96}}, "agreement_on_the_sign": {"binding per atom, against lone adatoms": "all 3 methods agree"}, "forms_not_found": {"heaped": "Of the heaped structures that r²SCAN+rVV10 followed, 3 became flat."}, "structures_in_r²SCAN+rVV10": {"surface_cell_ang": [[10.77, 0.0], [0.0, 10.77]], "flat": {"shape": "planar", "raised_atoms": 0, "distances_between_neighbours_ang": [3.1, 3.1, 3.1, 3.1], "each_atom's_nearest_in_the_slab_ang": ["N 2.38", "N 2.38", "N 2.38", "N 2.38"], "heights_over_the_clean_slab's_highest_atom_but_H_ang": [2.32, 2.32, 2.32, 2.32], "largest_move_of_a_slab_atom_but_H_ang": 0.07, "bader_charge_e": 0.02, "atoms'_Hirshfeld_moments_muB": [0.0, 0.0, 0.0, 0.0], "moment_of_the_cell_muB": 0.0, "work_function_eV": 3.78, "binding_within_the_cluster_lifted_off_and_frozen_eV": 4.95, "binding_of_that_frozen_cluster_to_the_slab_eV": 5.23, "distance_to_its_periodic_image_ang": 6.5, "atoms_from_its_middle_ang": ["In 0.43 -2.15 0.00", "In -2.15 -0.43 0.00", "In -0.43 2.15 0.00", "In 2.15 0.43 0.00"], "nearest_slab_atoms_ang": ["N -2.07 -0.42 -2.38", "N -0.42 2.07 -2.38", "N 0.42 -2.07 -2.38", "N 2.07 0.42 -2.38", "Ti -4.17 -0.84 -2.43", "Ti -0.84 4.17 -2.43", "Ti 0.84 -4.17 -2.43", "Ti 4.18 0.84 -2.43", "Ti -1.69 -2.53 -2.43", "Ti -2.54 1.69 -2.43", "Ti 2.53 -1.69 -2.43", "Ti 1.69 2.53 -2.43", "Ti 0.00 0.00 -2.43"]}}, "lone_adatom": {"binding_against_the_free_atom_eV": {"r²SCAN+rVV10": 1.92, "RPBE": 1.12, "PBEsol": 1.87}, "in_r²SCAN+rVV10": {"each_atom's_nearest_in_the_slab_ang": ["N 2.28"], "heights_over_the_clean_slab's_highest_atom_but_H_ang": [2.22], "largest_move_of_a_slab_atom_but_H_ang": 0.06, "bader_charge_e": -0.04, "atoms'_Hirshfeld_moments_muB": [0.0], "moment_of_the_cell_muB": 0.0, "work_function_eV": 3.38}}, "free_atom's_unpaired_electrons": {"r²SCAN+rVV10": 1.0, "RPBE": 1.0, "PBEsol": 1.0}, "clean_slab_in_r²SCAN+rVV10": {"work_function_eV": 2.77}, "other_runs": "Those of the lone adatom, the clean slab and the other references are in this pair's record of two atoms, and each smaller cluster's in its own.", "notes_on_the_results": {"doubts": ["The program questioned the state or energy of the heaped cluster of 3 in RPBE (density_in_vacuum)."]}, "run_times": ["relaxations with a learned potential, and not DFT, 4 runs (108 atoms): 1 to 20 s each on one shared H100.", "search for a cluster's structures on the learned potential PET-MAD-S v1.6.0 (108 atoms): 454 s on 8 vCPUs (AMD EPYC).", "search for a cluster's structures on the learned potential PET-OMat-S v1.0.0 (108 atoms): 308 s on 8 vCPUs (Intel Xeon).", "r²SCAN+rVV10 points of a first look at a cluster, in the DFT code, 4 runs (108 atoms): 73 to 120 s each on 8 vCPUs (AMD EPYC).", "r²SCAN+rVV10 points of a first look at a cluster (first steps chosen on PET-MAD-S v1.6.0, corrected to them), in the DFT code, 5 runs (108 atoms): 141 to 190 s each on 8 vCPUs (AMD EPYC, Intel Xeon).", "r²SCAN+rVV10 points of a first look at a cluster (first steps chosen on PET-OMat-S v1.0.0, corrected to them), in the DFT code, 5 runs (108 atoms): 85 to 153 s each on 8 vCPUs (AMD EPYC).", "r²SCAN+rVV10 points that relax a cluster (first steps chosen on PET-OMat-S v1.0.0, corrected to them), in the DFT code, 2 runs (108 atoms): 144 to 1,365 s each on 8 vCPUs (AMD EPYC, Intel Xeon).", "r²SCAN+rVV10 points that relax a cluster (first steps chosen on PET-MAD-S v1.6.0, corrected to them), in the DFT code (108 atoms): 238 s on 8 vCPUs (AMD EPYC).", "r²SCAN+rVV10 points that relax a cluster, with the search for lower states (first steps chosen on PET-OMat-S v1.0.0, corrected to them), in the DFT code, 2 runs (108 atoms): 1,361 to 1,485 s each on 32 vCPUs (Intel Xeon).", "r²SCAN+rVV10 points that relax a cluster, with the search for lower states, in the DFT code (108 atoms): 784 s on 32 vCPUs (AMD EPYC).", "RPBE points that relax a cluster, with the search for lower states (first steps chosen on PET-OMat-S v1.0.0, corrected to them), in the DFT code (108 atoms): 391 s on 32 vCPUs (AMD EPYC).", "PBEsol points that relax a cluster, with the search for lower states (first steps chosen on PET-OMat-S v1.0.0, corrected to them), in the DFT code (108 atoms): 259 s on 32 vCPUs (AMD EPYC).", "r²SCAN+rVV10 single points of a cluster lifted off its slab, with the search for lower states, in the DFT code (4 atoms): 110 s on 8 vCPUs (AMD EPYC)."]}